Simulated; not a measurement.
{"material": "P6₃/mmc Ti₂AlC(0001) on Pnma NdScO₃(100)", "family": "metals on semiconductors and insulators", "design": {"substrate": "NdScO3", "film": "Ti2AlC", "fit": 1}, "method": "One abrupt interface between two stoichiometric slabs in vacuum, at 0 K, with the film strained to the substrate. Indices are on the axes of each space group's standard setting. Each crystal was relaxed beforehand in r²SCAN+rVV10 in VASP. The learned potential PET-MAD ranked its faces and endings, and with D3 chose the arrangement, and but for magnetic metals and some other magnets set the film's thinning and inner displacements and each slab's far face, which DFT holds as they are. r²SCAN+rVV10 in our DFT code (PAW, 480 eV, dipole correction) relaxed up to 6 Å on each side of the interface, and the same atoms of each slab alone, for up to three pairs of endings. The values are those of the pair with the highest work of separation less the cost of its two cuts, which is the potential's less what the bare slabs gain in DFT. Band edges are those of the unstrained bulk crystals in HSE06, plus any spin–orbit shift from r²SCAN in VASP, lined up by the atoms' potentials in each slab's middle, and followed to the interface along any field there.", "check_against_measurements": {"summary": "The barriers were compared with published measurements on 249 pairs, whatever face was measured and with a pair's two barriers related by its measured gap, and were 0.45 eV off for electrons and 0.53 for holes (root mean square), with the largest misses on wide gaps. Their differences between two substrates under one metal beat predicting none, though for electrons only narrowly without the gaps of over 5 eV, but those between two metals on one substrate didn't: they were 0.44 eV off against 0.38, though 70% of those measured at 0.2 eV or more had the right sign. The works were compared with those of 62 pairs, mostly from liquid drops on ceramics or glass and then raised by 28% (the median by which the solid metals' calculated surface energies exceed their liquids' measured surface tensions), and were 0.76 J/m² too high on average, most of all on nitrides, SiC and diamond, and their differences were worse than predicting none (1.04 against 0.54 J/m²). The dipole is unchecked. Where two metals' barriers were calculated to differ by 0.65 eV or more, the measured difference was typically a third of that, so a ranking of metals is the calculation's, and may not hold in real contacts. The 25 electron barriers that were calculated at 0.6 eV or less, with 1.5 eV or more for holes, were 0.5 eV too low on average. About a fifth of the library was added after this comparison: most of its magnets, ordered alloys and semimetals, every crystal of over 24 atoms, and those with Pr, Nd or a noble gas. Eleven electron barriers with those metals, seven of them Cr's, were then 0.77 eV off, or 0.43 without Cr on BN, which was 2.2 eV too low. Three more were stopped unfinished.", "properties": {"electron barrier": {"bar": "missed, with an error in a change of substrate of 0.63 eV, against a bar of 0.40 and 1.31 for predicting no change", "least_change_taken_as_resolved": "0.65 eV"}, "hole barrier": {"bar": "missed, with an error in a change of substrate of 0.80 eV, against a bar of 0.40 and 1.71 for predicting no change", "least_change_taken_as_resolved": "0.8 eV"}}, "failed": {"a barrier's change between two metals on one substrate": "an error of 0.44 eV, against a bar of 0.40 and 0.38 for predicting no change", "work of separation": "an error in a change of 1.04 J/m², against a bar of 0.45 and 0.54 for predicting no change"}}, "known_limit": "Against measurements of liquid metals on crystals with a gap, this method's works of separation did worse than predicting no change. They are those of ideal, clean faces, and can be many times the measured ones, above all on diamond, SiC and nitrides.", "warnings": ["The 4f electrons of Nd are held in the core, as for a trivalent atom, by pslibrary's PAW files with an added f projector that was set by agreement with VASP.", "In real NdScO₃, 4f levels can lie inside this gap, which may then be narrower by half an eV or more, and neither code has them.", "Nothing tests how far the two crystals would react in time, or whether this interface could be grown. Other faces, endings or oxygen contents can give very different values."], "caution": "Some of these results are doubtful; see the notes after them.", "substrate": {"formula": "NdScO3", "space_group": "Pnma", "lattice_lengths_A": [5.796, 8.004, 5.571], "face": "(100)", "cells_in_the_ending": 1, "outer_planes_before_relaxing": "O₂, NdO at 0.9 Å, Sc₂O at 1.2 Å, Nd at 1.5 Å", "on_the_relaxed_bare_face": "each element's outermost atom lies at a depth of 0.0 Å for O, 0.7 Å for Nd and 0.9 Å for Sc", "hse06_gap_eV": 6.12, "r2scan_rvv10_gap_without_spin_orbit_coupling_eV": 4.91, "spin_orbit_coupling_included": true, "bare_ionisation_energy_eV": 7.09, "bare_electron_affinity_eV": 0.97}, "film": {"formula": "Ti2AlC", "space_group": "P6_3/mmc", "lattice_lengths_A": [3.052, 3.052, 13.682], "face": "(0001)", "cells_in_the_ending": 1, "outer_planes_before_relaxing": "Ti, C at 1.1 Å, Ti at 2.3 Å", "on_the_relaxed_bare_face": "each element's outermost atom lies at a depth of 0.0 Å for Ti, 1.1 Å for C and 4.6 Å for Al", "note": "The lattice lengths are the unstrained crystal's, and the bare levels the strained film's.", "bare_work_function_eV": 4.81}, "fit": "11 cells of Ti₂AlC(0001) on 2 of NdScO₃(100), with [5-4-10] along [010], in 89.2 Å² and 228 atoms; the film is strained by +3.1% and −2.5% in the plane and −0.1% along its normal", "values": {"electron_barrier_eV": 1.29, "hole_barrier_eV": 4.83, "work_of_separation_J_per_m2": 2.44, "shortest_distance_across_A": 1.95, "interface_dipole_eV": 2.55}, "standard_errors": {}, "definitions": {"electron_barrier_eV": "The substrate's conduction edge less the Fermi level.", "hole_barrier_eV": "The Fermi level less the substrate's valence edge.", "work_of_separation_J_per_m2": "The energy to part the interface into two relaxed slabs, with the film still strained.", "shortest_distance_across_A": "The shortest distance between an atom of the substrate and one of the film.", "interface_dipole_eV": "How far joining raises the film's levels against the substrate's, from where a common vacuum level puts them."}, "search": ["the learned potential PET-MAD, with D3's dispersion, relaxed 32 placings of 2 pairs of endings, and has a work of separation of 2.67 J/m² for this one", "NdScO₃ ends, before relaxing and in one cell of its face, in O₂, NdO at 0.9 Å, Sc₂O at 1.2 Å, Nd at 1.5 Å", "Ti₂AlC ends, before relaxing and in one cell of its face, in Ti, C at 1.1 Å, Ti at 2.3 Å", "the potential has no spin, and was given La in place of Nd"], "other_endings": ["in the same DFT with Ti₂AlC ending in Al, Ti at 2.3 Å, which ranks 0.99 J/m² behind: electron barrier 1.90 eV, hole barrier 4.22 eV, dipole +1.44 eV and work of separation 1.45 J/m², with a bare work function of 4.31 eV for Ti₂AlC and Al–O nearest across (its joined cell's furthest atom, of Al, moved 0.67 Å)"], "bonding": "shortest distance across 1.95 Å (Ti–O, the film's atom first); contacts within 1.17 times their covalent radii and 0.7 Å of both atoms' shortest: Ti–O 14.6 per nm² at 1.95–2.43 Å, Ti–Sc 3.4 per nm² at 2.80–3.79 Å, Ti–Nd 2.2 per nm² at 3.11–3.40 Å", "structure": {"cell_A": [[0.0, 8.004, 0.0], [-11.143, 0.0, 0.0], [0.0, 0.0, 46.08]], "symbols": "O O Nd O Sc Sc O Nd O O O O Nd O Sc Sc O Nd O O O O Nd O Sc Sc O Nd O O O O Nd O Sc Sc O Nd O O O O Nd O Sc Sc O Nd O O O O Nd O Sc Sc O Nd O O O O Nd O Sc Sc O Nd O O O O Nd O Sc Sc O Nd O O O O Nd O Sc Sc O Nd O O O O Nd O Sc Sc O Nd O O O O Nd O Sc Sc O Nd O O O O Nd O Sc Sc O Nd O O O O Nd O Sc Sc O Nd O O O O Nd O Sc Sc O Nd O O Al Ti C Ti Al Ti C Ti Al Ti C Ti Al Ti C Ti Al Ti C Ti Al Ti C Ti Al Ti C Ti Al Ti C Ti Al Ti C Ti Al Ti C Ti Al Ti C Ti Al Ti C Ti Al Ti C Ti Al Ti C Ti Al Ti C Ti Al Ti C Ti Al Ti C Ti Al Ti C Ti Al Ti C Ti Al Ti C Ti Al Ti C Ti Al Ti C Ti", "substrate_atoms": 140, "positions_from_the_learned_potential_A": [[-1.95, 3.89, 6.79], [-1.95, 0.12, 6.79], [-2.71, 6.01, 7.48], [-5.09, 2.0, 7.4], [-5.74, 0.1, 7.74], [-5.74, 3.91, 7.74], [-0.36, 6.0, 7.76], [-2.82, 2.01, 7.87], [-3.96, 4.39, 8.87], [-3.96, 7.61, 8.87], [-1.1, 3.61, 9.47], [-1.1, 0.39, 9.48], [-5.48, 6.0, 10.26], [-3.35, 2.0, 10.38], [-2.82, 0.02, 10.59], [-2.82, 3.99, 10.59], [-2.25, 6.0, 10.72], [-0.08, 2.0, 10.93], [-4.47, 4.46, 11.78], [-4.47, 7.55, 11.78], [-1.69, 3.54, 12.37], [-1.69, 0.46, 12.37], [-2.87, 6.0, 13.2], [-4.96, 2.0, 13.29], [-5.57, 0.0, 13.52], [-5.57, 4.0, 13.52], [-0.61, 6.0, 13.76], [-2.7, 2.0, 13.85], [-3.89, 4.46, 14.68], [-3.89, 7.55, 14.68], [-1.1, 3.54, 15.27], [-1.1, 0.46, 15.27], [-5.49, 6.0, 16.09], [-3.39, 2.0, 16.19], [-2.79, 0.0, 16.42], [-2.79, 4.0, 16.42], [-2.18, 6.0, 16.65], [-0.08, 2.0, 16.75], [-4.47, 4.46, 17.58], [-4.47, 7.55, 17.58], [-1.69, 3.54, 18.17], [-1.69, 0.46, 18.17], [-2.87, 6.0, 18.99], [-4.96, 2.0, 19.09], [-5.57, 0.0, 19.32], [-5.57, 4.0, 19.32], [-0.61, 6.0, 19.55], [-2.7, 2.0, 19.65], [-3.89, 4.46, 20.47], [-3.89, 7.55, 20.47], [-1.1, 3.6, 21.07], [-1.09, 0.4, 21.08], [-5.51, 6.0, 21.92], [-3.23, 2.0, 22.2], [-2.77, 7.94, 22.21], [-2.76, 4.06, 22.21], [-2.21, 6.0, 22.48], [-0.05, 2.03, 22.44], [-4.38, 4.42, 23.48], [-4.46, 7.61, 23.37], [-1.58, 3.69, 23.99], [-1.61, 0.26, 23.98], [-2.89, 5.97, 24.88], [-5.36, 1.99, 24.78], [-5.61, 7.94, 25.24], [-5.58, 4.02, 25.19], [-0.99, 5.42, 26.5], [-2.99, 1.97, 25.0], [-3.78, 3.94, 26.33], [-3.71, 7.85, 25.97], [-7.52, 3.89, 6.79], [-7.52, 0.12, 6.79], [-8.28, 6.01, 7.48], [-10.66, 2.0, 7.4], [-0.17, 0.1, 7.74], [-0.17, 3.91, 7.74], [-5.93, 6.0, 7.76], [-8.39, 2.01, 7.87], [-9.53, 4.39, 8.87], [-9.53, 7.61, 8.87], [-6.67, 3.61, 9.47], [-6.67, 0.39, 9.48], [-11.05, 6.0, 10.26], [-8.92, 2.0, 10.38], [-8.4, 0.02, 10.59], [-8.4, 3.99, 10.59], [-7.83, 6.0, 10.72], [-5.65, 2.0, 10.93], [-10.04, 4.46, 11.78], [-10.04, 7.55, 11.78], [-7.26, 3.54, 12.37], [-7.26, 0.46, 12.37], [-8.44, 6.0, 13.2], [-10.54, 2.0, 13.29], [0.0, 0.0, 13.52], [0.0, 4.0, 13.52], [-6.18, 6.0, 13.76], [-8.27, 2.0, 13.85], [-9.46, 4.46, 14.68], [-9.46, 7.55, 14.68], [-6.67, 3.54, 15.27], [-6.67, 0.46, 15.27], [-11.06, 6.0, 16.09], [-8.96, 2.0, 16.19], [-8.36, 0.0, 16.42], [-8.36, 4.0, 16.42], [-7.75, 6.0, 16.65], [-5.66, 2.0, 16.75], [-10.04, 4.46, 17.58], [-10.04, 7.55, 17.58], [-7.26, 3.54, 18.17], [-7.26, 0.46, 18.17], [-8.44, 6.0, 18.99], [-10.54, 2.0, 19.09], [0.0, 0.0, 19.32], [0.0, 4.0, 19.32], [-6.18, 6.0, 19.55], [-8.27, 2.0, 19.65], [-9.46, 4.46, 20.47], [-9.46, 7.55, 20.47], [-6.67, 3.59, 21.08], [-6.68, 0.39, 21.08], [-11.05, 6.02, 21.94], [-8.81, 2.01, 22.19], [-8.37, 7.95, 22.22], [-8.36, 4.06, 22.2], [-7.83, 6.01, 22.38], [-5.6, 1.96, 22.43], [-10.0, 4.52, 23.55], [-10.0, 7.53, 23.55], [-7.23, 3.87, 23.97], [-7.27, 0.14, 24.01], [-8.37, 5.99, 24.84], [-10.5, 2.05, 24.72], [-0.02, 0.26, 25.21], [-0.02, 3.92, 25.25], [-5.86, 5.95, 25.67], [-8.2, 2.02, 25.04], [-9.36, 4.54, 26.55], [-9.96, 7.5, 26.63], [-9.16, 4.66, 39.29], [-7.82, 3.48, 37.05], [-9.51, 3.0, 35.89], [-9.17, 4.7, 34.75], [-7.83, 3.51, 32.5], [-9.15, 4.69, 30.28], [-9.51, 2.98, 29.12], [-7.91, 3.55, 27.92], [-7.13, 6.84, 39.29], [-5.79, 5.66, 37.05], [-7.48, 5.18, 35.89], [-7.14, 6.88, 34.75], [-5.8, 5.69, 32.5], [-7.13, 6.89, 30.25], [-7.49, 5.2, 29.07], [-5.89, 5.76, 27.81], [-8.15, 1.75, 39.29], [-6.8, 0.57, 37.05], [-8.49, 0.09, 35.89], [-8.16, 1.79, 34.75], [-6.82, 0.59, 32.5], [-8.16, 1.82, 30.26], [-8.5, 0.08, 29.16], [-6.85, 0.63, 28.07], [-4.1, 6.12, 39.29], [-2.75, 4.93, 37.05], [-4.44, 4.45, 35.89], [-4.11, 6.16, 34.75], [-2.76, 4.96, 32.5], [-4.11, 6.17, 30.18], [-4.46, 4.5, 29.06], [-2.66, 4.83, 27.92], [-5.11, 1.02, 39.29], [-3.76, 7.84, 37.05], [-5.46, 7.36, 35.89], [-5.12, 1.06, 34.75], [-3.78, 7.87, 32.5], [-5.1, 1.09, 30.22], [-5.45, 7.39, 29.06], [-3.75, 7.88, 27.9], [-6.12, 3.93, 39.29], [-4.78, 2.75, 37.05], [-6.47, 2.27, 35.89], [-6.13, 3.97, 34.75], [-4.79, 2.78, 32.5], [-6.13, 4.01, 30.21], [-6.47, 2.33, 29.09], [-4.78, 2.85, 27.93], [-1.06, 5.39, 39.29], [-10.86, 4.21, 37.05], [-1.4, 3.73, 35.89], [-1.07, 5.43, 34.75], [-10.87, 4.23, 32.5], [-1.09, 5.42, 30.27], [-1.38, 3.7, 29.12], [-10.82, 4.22, 28.02], [-2.07, 0.3, 39.29], [-0.73, 7.12, 37.05], [-2.42, 6.64, 35.89], [-2.08, 0.33, 34.75], [-0.74, 7.14, 32.5], [-2.09, 0.31, 30.23], [-2.42, 6.61, 29.02], [-0.66, 7.0, 27.94], [-3.08, 3.21, 39.29], [-1.74, 2.02, 37.05], [-3.43, 1.54, 35.89], [-3.09, 3.25, 34.75], [-1.75, 2.05, 32.5], [-3.09, 3.24, 30.22], [-3.41, 1.57, 29.02], [-1.59, 1.94, 28.03], [-10.17, 7.57, 39.29], [-8.83, 6.39, 37.05], [-10.52, 5.91, 35.89], [-10.18, 7.61, 34.75], [-8.84, 6.42, 32.5], [-10.19, 7.59, 30.31], [-10.52, 5.89, 29.17], [-8.91, 6.39, 28.0], [-0.04, 2.48, 39.29], [-9.84, 1.3, 37.05], [-0.39, 0.82, 35.89], [-0.05, 2.52, 34.75], [-9.85, 1.32, 32.5], [-0.04, 2.5, 30.28], [-0.36, 0.75, 29.16], [-9.85, 1.18, 28.02]], "relaxed_positions_A": [[-1.95, 3.89, 6.79], [-1.95, 0.12, 6.79], [-2.71, 6.01, 7.48], [-5.09, 2.0, 7.4], [-5.74, 0.1, 7.74], [-5.74, 3.91, 7.74], [-0.36, 6.0, 7.76], [-2.82, 2.01, 7.87], [-3.96, 4.39, 8.87], [-3.96, 7.61, 8.87], [-1.1, 3.61, 9.47], [-1.1, 0.39, 9.48], [-5.48, 6.0, 10.26], [-3.35, 2.0, 10.38], [-2.82, 0.02, 10.59], [-2.82, 3.99, 10.59], [-2.25, 6.0, 10.72], [-0.08, 2.0, 10.93], [-4.47, 4.46, 11.78], [-4.47, 7.55, 11.78], [-1.69, 3.54, 12.37], [-1.69, 0.46, 12.37], [-2.87, 6.0, 13.2], [-4.96, 2.0, 13.29], [-5.57, 0.0, 13.52], [-5.57, 4.0, 13.52], [-0.61, 6.0, 13.76], [-2.7, 2.0, 13.85], [-3.89, 4.46, 14.68], [-3.89, 7.55, 14.68], [-1.1, 3.54, 15.27], [-1.1, 0.46, 15.27], [-5.49, 6.0, 16.09], [-3.39, 2.0, 16.19], [-2.79, 0.0, 16.42], [-2.79, 4.0, 16.42], [-2.18, 6.0, 16.65], [-0.08, 2.0, 16.75], [-4.47, 4.46, 17.58], [-4.47, 7.55, 17.58], [-1.69, 3.54, 18.17], [-1.69, 0.46, 18.17], [-2.87, 6.0, 18.99], [-4.96, 2.0, 19.09], [-5.57, 0.0, 19.32], [-5.57, 4.0, 19.32], [-0.61, 6.0, 19.55], [-2.7, 2.0, 19.65], [-3.89, 4.46, 20.47], [-3.89, 7.55, 20.47], [-1.1, 3.58, 21.04], [-1.1, 0.46, 21.03], [-5.49, 6.01, 21.88], [-3.3, 2.01, 22.0], [-2.75, 7.96, 22.22], [-2.75, 4.03, 22.22], [-2.11, 6.0, 22.51], [-0.09, 2.04, 22.48], [-4.41, 4.48, 23.38], [-4.48, 7.59, 23.28], [-1.59, 3.59, 23.96], [-1.58, 0.47, 23.87], [-2.9, 5.89, 24.82], [-5.25, 1.98, 24.69], [-5.57, 7.93, 25.19], [-5.54, 4.01, 25.12], [-1.09, 5.44, 26.42], [-2.92, 1.93, 25.19], [-3.76, 4.07, 26.22], [-3.72, 7.69, 25.92], [-7.52, 3.89, 6.79], [-7.52, 0.12, 6.79], [-8.28, 6.01, 7.48], [-10.66, 2.0, 7.4], [-0.17, 0.1, 7.74], [-0.17, 3.91, 7.74], [-5.93, 6.0, 7.76], [-8.39, 2.01, 7.87], [-9.53, 4.39, 8.87], [-9.53, 7.61, 8.87], [-6.67, 3.61, 9.47], [-6.67, 0.39, 9.48], [-11.05, 6.0, 10.26], [-8.92, 2.0, 10.38], [-8.4, 0.02, 10.59], [-8.4, 3.99, 10.59], [-7.83, 6.0, 10.72], [-5.65, 2.0, 10.93], [-10.04, 4.46, 11.78], [-10.04, 7.55, 11.78], [-7.26, 3.54, 12.37], [-7.26, 0.46, 12.37], [-8.44, 6.0, 13.2], [-10.54, 2.0, 13.29], [0.0, 0.0, 13.52], [0.0, 4.0, 13.52], [-6.18, 6.0, 13.76], [-8.27, 2.0, 13.85], [-9.46, 4.46, 14.68], [-9.46, 7.55, 14.68], [-6.67, 3.54, 15.27], [-6.67, 0.46, 15.27], [-11.06, 6.0, 16.09], [-8.96, 2.0, 16.19], [-8.36, 0.0, 16.42], [-8.36, 4.0, 16.42], [-7.75, 6.0, 16.65], [-5.66, 2.0, 16.75], [-10.04, 4.46, 17.58], [-10.04, 7.55, 17.58], [-7.26, 3.54, 18.17], [-7.26, 0.46, 18.17], [-8.44, 6.0, 18.99], [-10.54, 2.0, 19.09], [0.0, 0.0, 19.32], [0.0, 4.0, 19.32], [-6.18, 6.0, 19.55], [-8.27, 2.0, 19.65], [-9.46, 4.46, 20.47], [-9.46, 7.55, 20.47], [-6.68, 3.53, 21.05], [-6.7, 0.43, 21.04], [-11.0, 6.01, 21.89], [-8.91, 2.0, 22.04], [-8.36, 7.97, 22.22], [-8.35, 4.03, 22.22], [-7.77, 6.0, 22.35], [-5.56, 1.94, 22.41], [-10.03, 4.52, 23.45], [-10.02, 7.48, 23.49], [-7.27, 3.86, 23.99], [-7.28, 0.18, 23.97], [-8.31, 5.98, 24.83], [-10.39, 2.05, 24.71], [0.01, 0.26, 25.12], [0.02, 3.93, 25.2], [-5.91, 5.94, 25.58], [-8.12, 2.0, 25.11], [-9.43, 4.57, 26.48], [-10.06, 7.53, 26.61], [-9.21, 4.71, 39.26], [-7.87, 3.53, 37.03], [-9.56, 3.05, 35.87], [-9.22, 4.75, 34.72], [-7.88, 3.56, 32.47], [-9.2, 4.72, 30.24], [-9.56, 3.01, 29.09], [-7.95, 3.53, 27.91], [-7.19, 6.9, 39.26], [-5.84, 5.71, 37.03], [-7.54, 5.23, 35.87], [-7.2, 6.93, 34.72], [-5.86, 5.74, 32.47], [-7.18, 6.91, 30.2], [-7.54, 5.22, 29.02], [-5.96, 5.77, 27.76], [-8.2, 1.8, 39.26], [-6.86, 0.62, 37.03], [-8.55, 0.14, 35.87], [-8.21, 1.84, 34.72], [-6.87, 0.65, 32.47], [-8.21, 1.84, 30.24], [-8.55, 0.11, 29.12], [-6.9, 0.66, 27.99], [-4.15, 6.17, 39.26], [-2.81, 4.98, 37.03], [-4.5, 4.5, 35.87], [-4.16, 6.21, 34.72], [-2.82, 5.01, 32.47], [-4.16, 6.19, 30.1], [-4.5, 4.5, 28.99], [-2.68, 4.83, 27.87], [-5.16, 1.07, 39.26], [-3.82, 7.89, 37.03], [-5.51, 7.41, 35.87], [-5.17, 1.11, 34.72], [-3.83, 7.92, 32.47], [-5.16, 1.09, 30.19], [-5.51, 7.4, 28.98], [-3.78, 7.95, 27.85], [-6.18, 3.98, 39.26], [-4.83, 2.8, 37.03], [-6.52, 2.32, 35.87], [-6.18, 4.02, 34.72], [-4.84, 2.83, 32.47], [-6.17, 4.03, 30.16], [-6.53, 2.34, 29.07], [-4.84, 2.81, 27.9], [-1.11, 5.44, 39.26], [-10.91, 4.26, 37.03], [-1.46, 3.78, 35.87], [-1.12, 5.48, 34.72], [-10.92, 4.28, 32.47], [-1.13, 5.45, 30.23], [-1.44, 3.73, 29.11], [-10.88, 4.23, 27.98], [-2.12, 0.35, 39.26], [-0.78, 7.17, 37.03], [-2.47, 6.69, 35.87], [-2.13, 0.38, 34.72], [-0.79, 7.19, 32.47], [-2.13, 0.31, 30.21], [-2.46, 6.63, 28.95], [-0.7, 7.06, 27.9], [-3.14, 3.26, 39.26], [-1.79, 2.07, 37.03], [-3.48, 1.59, 35.87], [-3.15, 3.3, 34.72], [-1.8, 2.1, 32.47], [-3.16, 3.27, 30.22], [-3.47, 1.59, 29.08], [-1.68, 1.98, 28.04], [-10.23, 7.62, 39.26], [-8.88, 6.44, 37.03], [-10.57, 5.96, 35.87], [-10.24, 7.66, 34.72], [-8.9, 6.47, 32.47], [-10.23, 7.61, 30.27], [-10.57, 5.91, 29.11], [-8.94, 6.44, 27.96], [-0.1, 2.53, 39.26], [-9.9, 1.35, 37.03], [-0.44, 0.87, 35.87], [-0.11, 2.57, 34.72], [-9.91, 1.37, 32.47], [-0.08, 2.53, 30.26], [-0.41, 0.78, 29.12], [-9.89, 1.22, 27.97]], "largest_force_eV_per_A": 0.046}, "notes_on_the_results": {"warnings": ["The joined cell has rearranged, moving an atom of O in NdScO₃ by 1.3 Å, and another search could end elsewhere.", "The crystals have begun to react or mix, and the values include that. These atoms have lost at least half of their shortest bonds to their own crystal, and are bonded to the other: 1 O of NdScO₃ (from Nd to Ti)."]}, "run_times": ["structure search with the learned potential PET-MAD and D3 (228 atoms): 412 s on 16 vCPUs (AMD EPYC).", "r²SCAN+rVV10 potentials and edges of a bulk crystal in our DFT code (20 atoms): 8 s on 16 vCPUs (AMD EPYC).", "HSE06 band edges of a bulk crystal in our DFT code (20 atoms): 75 s on 60 vCPUs (AMD EPYC).", "r²SCAN+rVV10 relaxation of a slab in our DFT code, 5 runs (88 to 228 atoms): 33 to 3,333 s each on 16 vCPUs (AMD EPYC, Intel Xeon).", "r²SCAN+rVV10 single point of a slab in our DFT code, 2 runs (228 atoms): 407 to 449 s each on 60 vCPUs (Intel Xeon).", "r²SCAN+rVV10 single point of a slab in our DFT code, 3 runs (88 to 140 atoms): 45 to 229 s each on 16 vCPUs (AMD EPYC, Intel Xeon)."]}